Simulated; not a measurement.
{"formula": "K2GaF5", "space_group": "C2/m", "property": "Bader charges", "method": {"name": "r²SCAN, with Bader's analysis of the density", "program": "our DFT code", "known_error": "In our tests on over 100 crystals, our DFT code's and VASP's mean charges of an element differed by 0.01 e in the median, and by about 0.3 e at most, in perchlorates, where our DFT code's match a calculation with all the electrons."}, "notes": ["A Bader charge is not an oxidation state: in a salt it's usually smaller, and in an alloy it also counts how the atoms share the space.", "Our own script averages the atoms' charges, and gives any maximum of the density on a bond between two like atoms of a non-metal or metalloid to those atoms.", "The remaining notes are on the crystal's structure and ground state.", "The gap of a halide in r²SCAN is typically 25 to 35% too narrow, by our tests."], "values": {"mean_charges_e": {"K": 0.9, "Ga": 2.19, "F": -0.8}, "mean_basin_volumes_Å3": {"K": 18.3, "Ga": 6.5, "F": 14.5}}, "structure": {"cell": {"a": 12.96, "b": 5.643, "c": 7.202, "beta": 118.12}, "sites": [["K", "4i", 0.0264, 0, 0.7518], ["K", "4i", 0.333, 0, 0.7254], ["Ga", "4i", 0.3116, 0, 0.2189], ["F", "4e", 0.25, 0.25, 0], ["F", "4i", 0.1603, 0, 0.1943], ["F", "4i", 0.4409, 0, 0.1708], ["F", "8j", 0.1371, 0.2601, 0.5809]], "relaxed_in": "r²SCAN", "starting_structure": "a guess, made by putting other elements into another crystal's structure, and relaxing or resizing it with learned potentials"}, "ground_state": {"method": "r²SCAN", "program": "our DFT code", "energy_above_hull_meV_per_atom": 0, "magnetic_order": "none"}, "run_times": {"this_property": ["Our DFT code, r²SCAN single point with Bader charges (16 atoms, 200 k-points): 5 s on 16 vCPUs (AMD EPYC)."]}}